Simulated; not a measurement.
{"title": "A molecule breaks one of a surface atom's bonds (the etchant: HCl; the proton's relay: none; the surface: Si(100)-(2×1), with one Cl on each dimer atom; the site: 1; the bond: to *Si (a back bond), with H going to the reacting atom; the atom's end groups: Cl₃; the atom's bonds to the solid: 1; the earlier steps: 2 × Cl₂; the reacting element: C)", "sort": "a molecule breaks one of a surface atom's bonds", "series": [{"series": "A molecule breaks one of a surface atom's bonds (the etchant: HCl; the proton's relay: none; the surface: Si(100)-(2×1), with one Cl on each dimer atom; the site: 1; the atom's end groups at first: Cl; the reacting element: C; the kind of bond: one to the solid; the earlier steps' gas: Cl₂)", "what_changes": "the number of earlier steps on that atom, and where an atom has unlike bonds the one that breaks", "here": "2, (*Si)CCl₃, bond to *Si (a back bond), with H going to the reacting atom"}, {"series": "A molecule breaks one of a surface atom's bonds (the etchant: HX; the proton's relay: none; the surface: Si(100)-(2×1), with one X on each dimer atom; the site: 1; the bond: to *Si (a back bond), with H going to the reacting atom; the atom's end groups: X₃; the atom's bonds to the solid: 1; the earlier steps: 2 × X₂; the reacting element: C)", "what_changes": "the halogen X", "here": "Cl"}], "method": "The structures were to be converged with r²SCAN+rVV10 on a slab, in VASP 6.6.1, after any search for them with a learned potential.", "no_result": "The potential found no product of an earlier step that holds together. ", "run_times": ["r²SCAN+rVV10 relaxation in VASP, with the learned potential PET-MAD choosing the steps, 2 runs (80 atoms): 346 to 830 s each on 16 vCPUs (AMD EPYC, Intel Xeon).", "r²SCAN+rVV10 single point in VASP, after a rough start in RPBE, 3 runs (80 to 82 atoms): 306 to 462 s each on 32 vCPUs (AMD EPYC).", "search for the lowest product with the learned potential PET-MAD and D3(BJ), 2 runs (82 to 84 atoms): 188 to 259 s each on 16 vCPUs (AMD EPYC).", "r²SCAN+rVV10 relaxation of a molecule in VASP, with the learned potential PET-MAD choosing the steps (2 atoms): 92 s on 8 vCPUs (AMD EPYC).", "r²SCAN+rVV10 single point of a molecule in VASP, after a rough start in RPBE (2 atoms): 130 s on 8 vCPUs (AMD EPYC).", "r²SCAN+rVV10 relaxation in VASP, with the learned potential PET-MAD choosing the steps (82 atoms): 475 s on 32 vCPUs (AMD EPYC)."]}